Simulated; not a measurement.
{"material": "Fd-3m TiW(110) [bcc (110)] on P3₁21 BiPO₄(10-10)", "family": "metals on semiconductors and insulators", "design": {"substrate": "BiPO4", "film": "TiW", "fit": 1}, "method": "One abrupt interface between two stoichiometric slabs in vacuum, at 0 K, with the film strained to the substrate. Indices are on the axes of each space group's standard setting. Each crystal was relaxed beforehand in r²SCAN+rVV10 in VASP. The learned potential PET-MAD ranked its faces and endings, and with D3 chose the arrangement, and but for magnetic metals and some other magnets set the film's thinning and inner displacements and each slab's far face, which DFT holds as they are. r²SCAN+rVV10 in our DFT code (PAW, 480 eV, dipole correction) relaxed up to 6 Å on each side of the interface, and the same atoms of each slab alone, for up to three pairs of endings. The values are those of the pair with the highest work of separation less the cost of its two cuts, which is the potential's less what the bare slabs gain in DFT. Band edges are those of the unstrained bulk crystals in HSE06, plus any spin–orbit shift, lined up by the atoms' potentials in each slab's middle, and followed to the interface along any field there. The spin–orbit shifts of BiPO₄ are HSE06's own, on that build. They're how far the whole zone's edges move, against the mean potential, when the coupling is turned on.", "check_against_measurements": {"summary": "The barriers were compared with published measurements on 249 pairs, whatever face was measured and with a pair's two barriers related by its measured gap, and were 0.45 eV off for electrons and 0.53 for holes (root mean square), with the largest misses on wide gaps. Their differences between two substrates under one metal beat predicting none, though for electrons only narrowly without the gaps of over 5 eV, but those between two metals on one substrate didn't: they were 0.44 eV off against 0.38, though 70% of those measured at 0.2 eV or more had the right sign. The works were compared with those of 62 pairs, mostly from liquid drops on ceramics or glass and then raised by 28% (the median by which the solid metals' calculated surface energies exceed their liquids' measured surface tensions), and were 0.76 J/m² too high on average, most of all on nitrides, SiC and diamond, and their differences were worse than predicting none (1.04 against 0.54 J/m²). The dipole is unchecked. Where two metals' barriers were calculated to differ by 0.65 eV or more, the measured difference was typically a third of that, so a ranking of metals is the calculation's, and may not hold in real contacts. The 25 electron barriers that were calculated at 0.6 eV or less, with 1.5 eV or more for holes, were 0.5 eV too low on average. About a fifth of the library was added after this comparison: most of its magnets, ordered alloys and semimetals, every crystal of over 24 atoms, and those with Pr, Nd or a noble gas. Eleven electron barriers with those metals, seven of them Cr's, were then 0.77 eV off, or 0.43 without Cr on BN, which was 2.2 eV too low. Three more were stopped unfinished.", "properties": {"electron barrier": {"bar": "missed, with an error in a change of substrate of 0.63 eV, against a bar of 0.40 and 1.31 for predicting no change", "least_change_taken_as_resolved": "0.65 eV"}, "hole barrier": {"bar": "missed, with an error in a change of substrate of 0.80 eV, against a bar of 0.40 and 1.71 for predicting no change", "least_change_taken_as_resolved": "0.8 eV"}}, "failed": {"a barrier's change between two metals on one substrate": "an error of 0.44 eV, against a bar of 0.40 and 0.38 for predicting no change", "work of separation": "an error in a change of 1.04 J/m², against a bar of 0.45 and 0.54 for predicting no change"}}, "known_limit": "Against measurements of liquid metals on crystals with a gap, this method's works of separation did worse than predicting no change. They are those of ideal, clean faces, and can be many times the measured ones, above all on diamond, SiC and nitrides.", "warnings": ["TiW is a small ordered cell, which stands for a crystal whose mixed atoms are usually disordered.", "Nothing tests how far the two crystals would react in time, or whether this interface could be grown. Other faces, endings or oxygen contents can give very different values."], "caution": "Some of these results are doubtful; see the notes after them.", "substrate": {"formula": "BiPO4", "space_group": "P3_121", "lattice_lengths_A": [6.953, 6.953, 6.444], "face": "(10-10)", "cells_in_the_ending": 1, "outer_planes_before_relaxing": "O, BiO at 0.8 Å, PO at 1.3 Å, O at 2.4 Å (the cut goes through a plane of Bi₂PO₂, and leaves it partly filled, with BiPO)", "on_the_relaxed_bare_face": "each element's outermost atom lies at a depth of 0.0 Å for O, 1.0 Å for P and 1.4 Å for Bi", "hse06_gap_eV": 4.91, "r2scan_rvv10_gap_without_spin_orbit_coupling_eV": 4.89, "spin_orbit_coupling_included": true, "bare_ionisation_energy_eV": 8.96, "bare_electron_affinity_eV": 4.05}, "film": {"formula": "TiW", "space_group": "Fd-3m", "lattice_lengths_A": [6.341, 6.341, 6.341], "face": "(110)", "cells_in_the_ending": 1, "outer_planes_before_relaxing": "Ti₂W₂, Ti₂W₂ at 2.2 Å", "on_the_relaxed_bare_face": "each element's outermost atom lies at a depth of 0.0 Å for Ti and 0.2 Å for W", "note": "The lattice lengths are the unstrained crystal's, and the bare levels the strained film's.", "bare_work_function_eV": 4.54}, "fit": "3 cells of TiW(110) on 2 of BiPO₄(10-10), with [001] along [0001], in 89.6 Å² and 180 atoms; the film is strained by +3.4% and +1.6% in the plane and −2.7% along its normal", "values": {"electron_barrier_eV": null, "hole_barrier_eV": null, "work_of_separation_J_per_m2": null, "shortest_distance_across_A": 1.88, "interface_dipole_eV": null}, "standard_errors": {}, "definitions": {"electron_barrier_eV": "The substrate's conduction edge less the Fermi level.", "hole_barrier_eV": "The Fermi level less the substrate's valence edge.", "work_of_separation_J_per_m2": "The energy to part the interface into two relaxed slabs, with the film still strained.", "shortest_distance_across_A": "The shortest distance between an atom of the substrate and one of the film.", "interface_dipole_eV": "How far joining raises the film's levels against the substrate's, from where a common vacuum level puts them."}, "search": ["BiPO₄ ends, before relaxing and in one cell of its face, in O, BiO at 0.8 Å, PO at 1.3 Å, O at 2.4 Å (the cut goes through a plane of Bi₂PO₂, and leaves it partly filled, with BiPO)", "TiW ends, before relaxing and in one cell of its face, in Ti₂W₂, Ti₂W₂ at 2.2 Å", "TiW's indices are on its ordered cell's axes, and its (110) is the (110) face of its parent bcc"], "other_endings": [], "bonding": "shortest distance across 1.88 Å (Ti–O, the film's atom first); contacts within 1.17 times their covalent radii and 0.7 Å of both atoms' shortest: Ti–O 10.0 per nm² at 1.88–2.22 Å, W–O 3.3 per nm² at 2.02–2.22 Å, W–Bi 3.3 per nm² at 2.69–2.89 Å, Ti–P 1.1 per nm² at 2.76 Å, Ti–Bi 1.1 per nm² at 2.94 Å", "structure": {"cell_A": [[6.444, 0.0, 0.0], [0.0, 13.905, 0.0], [0.0, 0.0, 44.8]], "symbols": "O O Bi P O O O O Bi P O O O O O P Bi O O Bi P O O O O O Bi P O O O O O P Bi O O Bi P O O O O O Bi P O O O O P Bi O O O O Bi P O O O O Bi P O O O O O P Bi O O Bi P O O O O O Bi P O O O O O P Bi O O Bi P O O O O O Bi P O O O O P Bi O O Ti Ti W W Ti Ti W W Ti Ti W W Ti Ti W W Ti Ti W W Ti Ti W W Ti Ti W W Ti Ti W W Ti Ti W W Ti Ti W W Ti Ti W W Ti Ti W W Ti Ti W W Ti Ti W W Ti Ti W W Ti Ti W W Ti Ti W W Ti Ti W W", "substrate_atoms": 108, "positions_from_the_learned_potential_A": [[5.15, 0.03, 7.35], [3.15, 1.69, 7.07], [1.47, 1.08, 8.24], [4.29, 1.02, 8.05], [3.35, 0.53, 9.23], [5.23, 2.15, 8.61], [3.21, 4.66, 9.1], [1.25, 2.93, 9.33], [5.24, 3.73, 10.07], [2.28, 3.91, 10.08], [3.27, 3.07, 10.95], [1.35, 4.79, 10.94], [5.62, 1.94, 11.44], [5.33, 4.83, 12.29], [0.82, 0.26, 12.37], [0.0, 1.53, 12.68], [3.22, 1.67, 12.92], [3.27, 6.09, 13.03], [1.03, 2.61, 13.05], [1.07, 5.14, 13.17], [4.3, 5.0, 13.41], [3.45, 3.75, 13.69], [5.42, 1.31, 13.81], [5.14, 5.39, 14.63], [2.99, 1.29, 15.11], [1.12, 6.51, 15.3], [5.37, 0.14, 16.05], [2.15, 0.42, 16.05], [3.18, 6.51, 16.81], [1.31, 1.29, 17.0], [5.6, 5.39, 17.48], [5.32, 1.31, 18.3], [0.84, 3.75, 18.42], [0.0, 5.0, 18.7], [3.22, 5.14, 18.94], [3.27, 2.61, 19.06], [1.03, 6.09, 19.08], [1.07, 1.67, 19.19], [4.3, 1.53, 19.43], [3.49, 0.28, 19.76], [5.42, 4.77, 19.84], [5.18, 1.95, 20.65], [2.96, 4.85, 21.19], [1.14, 3.05, 21.31], [5.35, 3.62, 22.0], [2.25, 3.79, 22.03], [3.32, 2.93, 22.69], [1.39, 4.48, 23.2], [5.81, 2.37, 23.81], [1.52, 0.97, 23.51], [0.56, 1.65, 24.39], [3.27, 13.11, 24.53], [1.25, 2.7, 25.46], [6.39, 0.67, 25.53], [5.15, 6.99, 7.35], [3.15, 8.64, 7.07], [1.47, 8.03, 8.24], [4.29, 7.97, 8.05], [3.35, 7.48, 9.23], [5.23, 9.1, 8.61], [3.21, 11.61, 9.1], [1.25, 9.88, 9.33], [5.24, 10.68, 10.07], [2.28, 10.87, 10.08], [3.27, 10.02, 10.95], [1.35, 11.74, 10.94], [5.62, 8.89, 11.44], [5.33, 11.78, 12.29], [0.82, 7.21, 12.37], [0.0, 8.48, 12.68], [3.22, 8.62, 12.92], [3.27, 13.04, 13.03], [1.03, 9.56, 13.05], [1.07, 12.1, 13.17], [4.3, 11.96, 13.41], [3.45, 10.7, 13.69], [5.42, 8.26, 13.81], [5.14, 12.34, 14.63], [2.99, 8.24, 15.11], [1.12, 13.46, 15.3], [5.37, 7.1, 16.05], [2.15, 7.37, 16.05], [3.18, 13.46, 16.81], [1.31, 8.24, 17.0], [5.6, 12.34, 17.48], [5.32, 8.26, 18.3], [0.84, 10.7, 18.42], [0.0, 11.96, 18.7], [3.22, 12.1, 18.94], [3.27, 9.56, 19.06], [1.03, 13.04, 19.08], [1.07, 8.62, 19.19], [4.3, 8.48, 19.43], [3.47, 7.22, 19.71], [5.41, 11.76, 19.85], [5.12, 8.9, 20.67], [2.98, 11.6, 21.12], [1.05, 9.92, 21.31], [5.48, 10.75, 21.9], [1.98, 10.92, 22.11], [2.83, 10.23, 23.16], [0.92, 11.89, 22.67], [1.49, 6.99, 23.2], [2.65, 5.54, 25.09], [1.47, 5.83, 24.08], [4.58, 8.95, 24.41], [1.33, 7.8, 25.77], [0.24, 5.57, 25.05], [4.61, 11.5, 37.73], [2.94, 13.82, 37.73], [6.2, 13.82, 37.57], [1.34, 11.5, 37.57], [1.35, 13.82, 35.52], [6.2, 11.5, 35.52], [2.97, 11.5, 35.56], [4.58, 13.82, 35.56], [4.58, 11.5, 33.35], [2.97, 13.82, 33.35], [6.19, 13.82, 33.35], [1.36, 11.5, 33.35], [1.36, 13.83, 31.17], [6.2, 11.51, 31.16], [2.95, 11.5, 31.19], [4.59, 13.84, 31.19], [4.59, 11.53, 29.02], [2.97, 13.82, 29.02], [6.21, 13.83, 29.01], [1.34, 11.52, 28.96], [1.36, 13.76, 26.81], [6.05, 11.48, 26.71], [3.02, 11.56, 26.93], [4.61, 13.83, 26.88], [4.61, 2.23, 37.73], [2.94, 4.55, 37.73], [6.2, 4.55, 37.57], [1.34, 2.23, 37.57], [1.35, 4.55, 35.52], [6.2, 2.23, 35.52], [2.97, 2.23, 35.56], [4.58, 4.55, 35.56], [4.58, 2.23, 33.35], [2.97, 4.55, 33.35], [6.19, 4.55, 33.35], [1.36, 2.23, 33.35], [1.35, 4.55, 31.11], [6.2, 2.25, 31.17], [2.95, 2.25, 31.18], [4.59, 4.55, 31.15], [4.55, 2.24, 29.02], [2.96, 4.56, 28.9], [6.17, 4.55, 28.88], [1.36, 2.22, 28.95], [1.35, 4.57, 26.59], [6.14, 2.28, 26.89], [2.93, 2.13, 26.82], [4.45, 4.4, 26.93], [4.61, 6.87, 37.73], [2.94, 9.18, 37.73], [6.2, 9.18, 37.57], [1.34, 6.86, 37.57], [1.35, 9.19, 35.52], [6.2, 6.87, 35.52], [2.97, 6.87, 35.56], [4.58, 9.18, 35.56], [4.58, 6.87, 33.35], [2.97, 9.19, 33.35], [6.19, 9.19, 33.35], [1.36, 6.87, 33.35], [1.34, 9.17, 31.18], [6.19, 6.84, 31.14], [2.96, 6.85, 31.16], [4.6, 9.17, 31.2], [4.59, 6.87, 28.94], [2.92, 9.17, 29.08], [6.22, 9.18, 29.01], [1.35, 6.85, 28.91], [1.38, 9.35, 26.8], [6.27, 6.93, 26.62], [2.92, 6.94, 26.78], [4.5, 9.24, 27.05]], "relaxed_positions_A": [[5.15, 0.03, 7.35], [3.15, 1.69, 7.07], [1.47, 1.08, 8.24], [4.29, 1.02, 8.05], [3.35, 0.53, 9.23], [5.23, 2.15, 8.61], [3.21, 4.66, 9.1], [1.25, 2.93, 9.33], [5.24, 3.73, 10.07], [2.28, 3.91, 10.08], [3.27, 3.07, 10.95], [1.35, 4.79, 10.94], [5.62, 1.94, 11.44], [5.33, 4.83, 12.29], [0.82, 0.26, 12.37], [0.0, 1.53, 12.68], [3.22, 1.67, 12.92], [3.27, 6.09, 13.03], [1.03, 2.61, 13.05], [1.07, 5.14, 13.17], [4.3, 5.0, 13.41], [3.45, 3.75, 13.69], [5.42, 1.31, 13.81], [5.14, 5.39, 14.63], [2.99, 1.29, 15.11], [1.12, 6.51, 15.3], [5.37, 0.14, 16.05], [2.15, 0.42, 16.05], [3.18, 6.51, 16.81], [1.31, 1.29, 17.0], [5.6, 5.39, 17.48], [5.32, 1.31, 18.3], [0.84, 3.75, 18.42], [0.0, 5.0, 18.7], [3.22, 5.14, 18.94], [3.27, 2.61, 19.06], [1.03, 6.09, 19.08], [1.07, 1.67, 19.19], [4.3, 1.53, 19.43], [3.48, 0.28, 19.74], [5.41, 4.76, 19.83], [5.2, 1.93, 20.64], [2.89, 4.85, 21.18], [1.17, 2.99, 21.31], [5.41, 3.54, 22.06], [2.27, 3.76, 22.03], [3.37, 2.9, 22.64], [1.42, 4.34, 23.26], [5.88, 2.17, 23.73], [1.68, 0.89, 23.58], [0.62, 1.48, 24.4], [3.26, 12.85, 24.6], [1.18, 2.55, 25.53], [6.44, 0.48, 25.48], [5.15, 6.99, 7.35], [3.15, 8.64, 7.07], [1.47, 8.03, 8.24], [4.29, 7.97, 8.05], [3.35, 7.48, 9.23], [5.23, 9.1, 8.61], [3.21, 11.61, 9.1], [1.25, 9.88, 9.33], [5.24, 10.68, 10.07], [2.28, 10.87, 10.08], [3.27, 10.02, 10.95], [1.35, 11.74, 10.94], [5.62, 8.89, 11.44], [5.33, 11.78, 12.29], [0.82, 7.21, 12.37], [0.0, 8.48, 12.68], [3.22, 8.62, 12.92], [3.27, 13.04, 13.03], [1.03, 9.56, 13.05], [1.07, 12.1, 13.17], [4.3, 11.96, 13.41], [3.45, 10.7, 13.69], [5.42, 8.26, 13.81], [5.14, 12.34, 14.63], [2.99, 8.24, 15.11], [1.12, 13.46, 15.3], [5.37, 7.1, 16.05], [2.15, 7.37, 16.05], [3.18, 13.46, 16.81], [1.31, 8.24, 17.0], [5.6, 12.34, 17.48], [5.32, 8.26, 18.3], [0.84, 10.7, 18.42], [0.0, 11.96, 18.7], [3.22, 12.1, 18.94], [3.27, 9.56, 19.06], [1.03, 13.04, 19.08], [1.07, 8.62, 19.19], [4.3, 8.48, 19.44], [3.46, 7.21, 19.7], [5.41, 11.75, 19.83], [5.13, 8.87, 20.67], [2.88, 11.73, 21.04], [1.06, 9.93, 21.27], [5.44, 10.71, 21.97], [2.01, 10.93, 22.05], [3.01, 10.24, 22.95], [0.97, 11.83, 22.74], [1.38, 6.84, 23.3], [2.55, 5.39, 25.22], [1.39, 5.68, 24.18], [5.45, 9.28, 24.71], [1.22, 7.57, 25.87], [0.15, 5.35, 25.11], [4.48, 11.26, 37.81], [2.81, 13.58, 37.81], [6.07, 13.58, 37.65], [1.21, 11.26, 37.65], [1.22, 13.58, 35.6], [6.07, 11.27, 35.6], [2.84, 11.27, 35.64], [4.45, 13.58, 35.64], [4.45, 11.27, 33.43], [2.84, 13.59, 33.43], [6.06, 13.59, 33.43], [1.23, 11.27, 33.43], [1.21, 13.59, 31.25], [6.07, 11.27, 31.25], [2.82, 11.27, 31.28], [4.47, 13.61, 31.27], [4.44, 11.28, 29.12], [2.82, 13.6, 29.11], [6.06, 13.6, 29.08], [1.21, 11.28, 29.06], [1.25, 13.55, 26.86], [5.92, 11.27, 26.83], [2.88, 11.31, 27.02], [4.38, 13.64, 27.05], [4.48, 1.99, 37.81], [2.81, 4.31, 37.81], [6.07, 4.31, 37.65], [1.21, 1.99, 37.65], [1.22, 4.31, 35.6], [6.07, 2.0, 35.6], [2.84, 2.0, 35.64], [4.45, 4.31, 35.64], [4.45, 2.0, 33.43], [2.84, 4.32, 33.43], [6.06, 4.32, 33.43], [1.23, 2.0, 33.43], [1.22, 4.31, 31.22], [6.07, 2.02, 31.25], [2.82, 2.01, 31.27], [4.46, 4.32, 31.26], [4.43, 2.04, 29.07], [2.82, 4.32, 29.02], [6.07, 4.31, 29.0], [1.24, 2.01, 29.02], [1.26, 4.31, 26.68], [6.0, 2.03, 26.89], [2.8, 1.93, 26.92], [4.34, 4.19, 27.12], [4.48, 6.63, 37.81], [2.81, 8.95, 37.81], [6.07, 8.95, 37.65], [1.21, 6.63, 37.65], [1.22, 8.95, 35.6], [6.07, 6.63, 35.6], [2.84, 6.63, 35.64], [4.45, 8.95, 35.64], [4.45, 6.63, 33.43], [2.84, 8.95, 33.43], [6.06, 8.95, 33.43], [1.23, 6.63, 33.43], [1.2, 8.93, 31.26], [6.07, 6.61, 31.22], [2.83, 6.62, 31.25], [4.47, 8.93, 31.28], [4.45, 6.62, 28.99], [2.79, 8.95, 29.2], [6.04, 8.94, 29.07], [1.23, 6.64, 29.03], [1.28, 9.15, 26.89], [6.13, 6.72, 26.67], [2.77, 6.77, 26.9], [4.28, 8.97, 27.12]], "largest_force_eV_per_A": 0.117}, "notes_on_the_results": {"warnings": ["BiPO₄'s bare levels, and so the dipole, are those of its partly filled plane, and may be far from a real surface's. So may the line-up, where the crystals hardly bond.", "The joined cell has rearranged, moving an atom of O in BiPO₄ by 3.2 Å, and another search could end elsewhere.", "The crystals have begun to react or mix, and the values include that. These atoms have lost at least half of their shortest bonds to their own crystal, and are bonded to the other: 1 Bi of BiPO₄ (from O to W) and 1 O of BiPO₄ (from P to Ti).", "Alone, the slab of BiPO₄ has rearranged, moving an atom of O by 2.9 Å. Its bare levels are that slab's, and the work is measured against it.", "The comparison with measurements had no search of the whole zone, and took every spin–orbit shift from r²SCAN, so it doesn't test how the edges of BiPO₄ are found here."], "why_null": "Values of electron_barrier_eV, hole_barrier_eV, work_of_separation_J_per_m2 and interface_dipole_eV that aren't known to be sound are left out."}, "run_times": ["structure search with the learned potential PET-MAD and D3 (180 atoms): 977 s on 16 vCPUs (AMD EPYC).", "r²SCAN+rVV10 potentials and edges of a bulk crystal in our DFT code (18 atoms): 7 s on 16 vCPUs (AMD EPYC).", "HSE06 band edges of a bulk crystal in our DFT code (18 atoms): 23 s on 16 vCPUs (AMD EPYC).", "r²SCAN+rVV10 relaxation of a slab in our DFT code, 3 runs (72 to 180 atoms): 190 to 2,920 s each on 16 vCPUs (Intel Xeon).", "r²SCAN+rVV10 single point of a slab in our DFT code, 3 runs (72 to 180 atoms): 99 to 624 s each on 16 vCPUs (Intel Xeon).", "HSE06 band edges of BiPO₄, at listed points and over the zone, in our DFT code (18 atoms): 28 s on 16 vCPUs (AMD EPYC).", "HSE06 band edges of BiPO₄ over the zone, without and with spin–orbit coupling, each started from r²SCAN, in our DFT code (18 atoms): 442 s on 16 vCPUs (Intel Xeon)."]}